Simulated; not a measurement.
{"formula": "Cs2NiMoSe4", "space_group": "Fddd", "property": "magnetic ground state among collinear orders", "method": {"name": "r²SCAN+rVV10", "program": "dft", "known_error": "On insulators without a U in our tests, it told rightly whether a magnet has a net moment or is an antiferromagnet in 124 of 135, missed measured ordered moments by 0.4 μB on average, and gave an order to 9 of 22 that really have none. Its competing phases and elements may have used any of our builds. Put on one zero, their energies agreed within 0.13 meV per atom in nine of ten, but about one magnetic run in fifty ended in another state."}, "caution": "Some of these results are doubtful; see the notes after them.", "structure": {"origin_choice": 2, "cell": {"a": 5.532, "b": 14.545, "c": 24.828}, "sites": [["Cs", "16g", 0.125, 0.125, 0.4457], ["Ni", "8a", 0.125, 0.125, 0.125], ["Mo", "8b", 0.125, 0.125, 0.625], ["Se", "32h", 0.1222, 0.2826, 0.3208]], "relaxed_in": "r²SCAN+rVV10", "starting_structure": "a guess, made by putting other elements into another crystal's structure, and relaxing or resizing it with learned potentials"}, "values": {"magnetic_order": "none", "kind_of_order_is_decided_in_this_method": true, "net_moment_μB_per_formula_unit": 0.0}, "ground_state": {"method": "r²SCAN+rVV10", "program": "dft", "energy_above_hull_meV_per_atom": 0}, "notes_on_the_results": {"notes": ["No lower state came from starting with parallel spins.", "At its size, the gap in r²SCAN+rVV10 is typically 20 to 40% too narrow, by our tests, and can be under half the real one."]}}